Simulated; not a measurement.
{"formula": "RaHgF5", "space_group": "Immm", "property": "orbital make-up of the electronic states", "method": {"name": "r²SCAN, with Löwdin's projections of the states", "program": "our DFT code", "known_error": "In our tests on 61 crystals, our DFT code and VASP agreed within 0.05 eV on a centre and 1 point on a share nine times in ten, but another choice of orbitals often changes a share by 10 to 60% of itself, and typically moves a centre by 0.1 eV, or by 0.3 for an early metal's d and 0.7 for a metal's p."}, "notes": ["Our DFT code projects the states on free atoms' orbitals, made orthogonal by Löwdin's method, and our own script averages over energy, so counts and shares are approximate.", "A shell's centre is the mean energy of the middle 80% of its filled states, over all its element's atoms, and its marks are the means around their 10% and 90% points. Its count includes its share of the bonds, so a formally empty shell has one too.", "What a shell has below the lowest energy that is counted, as in the 2s bands of N, O and F, is left out, so its count can be short.", "Energies are from the Fermi level, and states are counted down to −12 eV, or −17 for Hg 5d. A shell may have gaps between its marks, so its centre is a mean and needn't be a level. Weight in a distant band can pull a mark far out, and the centre too.", "Densities of states are of both spins, and are converged to about 5%, except beside narrow peaks and in dips. Those at the Fermi level are averaged over about 0.1 eV, so beside a steep edge they take in its tail.", "The rest of the states lies in shells that aren't named, such as most elements' outer s, or in no orbital, as between the atoms. Most metals' empty p shells aren't projected on, so their neighbours' counts and shares take in part of that weight.", "The empty d shell of Ra is projected on for the shares, and not for the counts.", "The d shell of Ra is wide enough to take in part of the neighbours' states, so its weight at the Fermi level can be too high.", "These states are calculated without spin–orbit coupling, which would split Hg 5d.", "The remaining notes are on the crystal's structure and ground state.", "Nearly all the compounds of Ra from which the hull is built are copies of like elements' compounds, so a missing competing phase is likelier than usual.", "Without a U, r²SCAN can turn an insulating oxide or halide with moments into a metal.", "r²SCAN can give a metal moments that are too large, or that the real one lacks, and can choose the wrong order."], "structure": {"cell": {"a": 4.642, "b": 7.082, "c": 9.373}, "sites": [["Ra", "2a", 0, 0, 0], ["Hg", "2c", 0.5, 0.5, 0], ["F", "2d", 0.5, 0, 0.5], ["F", "4h", 0, 0.3056, 0.5], ["F", "4i", 0, 0, 0.281]], "relaxed_in": "r²SCAN", "starting_structure": "a guess, made by putting other elements into another crystal's structure, with its cell estimated from like compounds, by learned potentials and a fit to DFT's volumes"}, "values": {"filled_shells": {"Hg 5d": {"electrons_per_atom": 9.5, "centre_eV": -5.21, "lower_mark_eV": -6.4, "upper_mark_eV": -1.7}, "F 2p": {"electrons_per_atom": 5.7, "centre_eV": -2.58, "lower_mark_eV": -5.1, "upper_mark_eV": -1.4}}, "states_at_the_fermi_level_per_eV_per_atom": 0.24, "mean_states_per_eV_per_atom_in_ranges_from_the_fermi_level": {"−1.5 to 0 eV": 0.31, "−0.3 to 0 eV": 0.17, "0 to 0.3 eV": 0.27, "0 to 1.5 eV": 0.095}, "shares_at_the_fermi_level_percent": {"F 2p": 63, "Hg 5d": 32, "Ra 6d": 1, "the rest": 4}, "states_at_the_fermi_level_per_eV_per_atom_of_its_element": {"Ra 6d": 0.02, "Hg 5d": 0.54, "F 2p": 0.21}}, "ground_state": {"method": "r²SCAN", "program": "our DFT code", "energy_above_hull_meV_per_atom": 70, "magnetic_order": "antiferromagnetic"}, "notes_on_the_results": {"notes": ["Within 1.5 eV of the Fermi level the density of states, per eV and atom and averaged over about 0.1 eV, is highest (1.21) at the lower end of that range. Within 1.5 eV of the Fermi level it is lowest (0.000) at the upper end of that range."]}, "run_times": {"this_property": ["Our DFT code, r²SCAN single point with density of states, 2 runs (28 atoms, 120 k-points, 560-point k-mesh for the density of states, spin-polarised): 8.0 to 8.6 min each on 16 vCPUs (Intel Xeon).", "Of these, the runs added for the analysis of the shells (methods run: r²SCAN) used 2.3 vCPU-hours.", "Of these, the runs added for the analysis of the Fermi level (methods run: r²SCAN) used 2.1 vCPU-hours.", "A calculation may also rest on runs that weren't added for it."]}}